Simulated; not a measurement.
{"title": "Diffusion of Be through ordered Ta₄N₃, as an interstitial", "series": ["Be in conducting nitrides, between the sites", "Guests in ordered Ta₄N₃, between the sites"], "method": "Plane-wave PAW DFT in our DFT code, in a neutral periodic cell of the ideal crystal, of fixed size, at 0 K, with no zero-point energy or spin–orbit coupling. The learned potentials PET-MAD-S 1.6 and PET-OMat-S 1.0 proposed starting structures, and give none of the values. r²SCAN relaxed them with quicker settings: a 2×2×2 k-mesh, a smearing of 0.2 eV, coarser grids, larger cores for a host's late metals, and plane waves that fade out around 390 eV. r²SCAN's energies are single points at those structures, on a 6×6×6 mesh (interpolated from a coarser one) with that cutoff at 510 eV and a search for lower electronic and magnetic states, and are extrapolated from a smearing of 0.1 eV to none. PBEsol, RPBE and optB86b-vdW gave single points on the coarse mesh, with spin only where r²SCAN has moments and with those structures stretched to each one's own lattice, and take r²SCAN's correction for the mesh. Tantalum has 13 valence electrons.", "search": "As the barrier was high, each potential first led a narrow search of its own. Since a low form had been set aside, a wider search let a displaced atom go about 6.1 Å from the guest, in place of 4.7. That one is kept, and with the quicker settings its highest saddle lay 0.29 eV lower in r²SCAN. In it the potential found 60 forms and tried 254 paths between them. Over all the searches, r²SCAN made 75 relaxations, screened the saddles that could matter by single points, and made 36 climbing-image elastic bands, from bent starts. No saddle's vibrations were calculated. The search lets the guest push out a host atom that stays near, but adds no other defect to the ideal crystal. This is diffusion through the perfect lattice, while in a real film grain boundaries are often much faster.", "definitions": "The migration barrier is the highest saddle of the lowest path found on which the guest can travel without end, over the defect's lowest form. The highest saddle over the guest's own element is the solution energy plus the barrier. The guest comes from hexagonal close-packed Be. A relaxation volume is by how much the defect would swell the crystal at a fixed shape (which the bulk modulus also assumes), and directions are on the conventional cell's three axes.", "known_errors": "Interstitials' barriers in compounds haven't been checked against measurements. In tests, a final mesh 1.6 times as dense moved 9 barriers by 0.01 eV on average (0.4% of their size, and 0.03 eV at most), and 21 vacancies' formation energies by 0.03 eV on average (1.4% of their size, and 0.13 eV at most). Cells of twice the size moved 14 barriers by 0.09 eV on average (3.0% of their size, and 0.39 eV at most), and 12 vacancies' formation energies by 0.07 eV on average (2.3% of their size, and 0.29 eV at most). VASP in our DFT code's place moved 7 barriers by 0.01 eV on average (0.3% of their size, and 0.02 eV at most), and 4 vacancies' formation energies by 0.01 eV on average (0.3% of their size, and 0.02 eV at most). The search can miss a lower path or form. Of 53 routes that a test searched again, twice as hard and with other potentials, 4 ended with a saddle or a resting form over 0.1 eV lower, and 2 with one that much higher, by up to 23% of the barrier. ", "host": {"name": "ordered Ta₄N₃", "structure": "Nb₄N₃ type, which is rock salt with ordered vacancies on a quarter of the nitrogen sites", "space_group": "I4/mmm (139)", "r²SCAN lattice constants, Å": [4.381, 4.381, 8.578], "r²SCAN bulk modulus, GPa": 324, "supercell": "112 sites, at least 12.26 Å from their images", "formation energy, eV per atom": {"r²SCAN": -1.06, "PBEsol": -1.1, "RPBE": -0.75, "optB86b-vdW": -1.09}, "r²SCAN mean Bader charges, e": {"Ta": 1.41, "N": -1.89}}, "values": {"migration barrier, eV": {"r²SCAN": 4.28, "PBEsol": 4.47, "RPBE": 4.15, "optB86b-vdW": 4.31}, "solution energy, eV": {"r²SCAN": 1.33, "PBEsol": 1.34, "RPBE": 1.28, "optB86b-vdW": 1.27}, "highest saddle over the guest's own element, eV": {"r²SCAN": 5.61, "PBEsol": 5.81, "RPBE": 5.44, "optB86b-vdW": 5.58}, "directions": "That barrier is for travel within the (0 0 1) plane or any equivalent.", "migration barrier in all three dimensions (an upper bound), eV": {"r²SCAN": 4.73, "PBEsol": 4.84, "RPBE": 4.52, "optB86b-vdW": 4.7}, "agreement": "r²SCAN, PBEsol, RPBE and optB86b-vdW put the migration barrier from 4.15 to 4.47 eV, a spread of 7% of r²SCAN's value."}, "rates": {"about": "Each is log₁₀ of a rate in s⁻¹, as ν exp(−E/kT) with that functional's energy. ν is 14 THz, the frequency in a sine-shaped well of the limiting hop's r²SCAN height, length and mass. That leaves out the entropy and the number of equivalent hops, which can add two or more decades, and an error of 0.1 eV is 0.75 decades at 400 °C.", "one interstitial's passages over the highest saddle": {"100 °C": {"r²SCAN": -44.7, "PBEsol": -47.2, "RPBE": -42.9, "optB86b-vdW": -45.0}, "400 °C": {"r²SCAN": -18.9, "PBEsol": -20.3, "RPBE": -17.9, "optB86b-vdW": -19.1}, "800 °C": {"r²SCAN": -7.0, "PBEsol": -7.8, "RPBE": -6.3, "optB86b-vdW": -7.1}}}, "the lowest form, in r²SCAN": {"form": "The guest lies off the sites, 1.99 Å from the nearest.", "guest's nearest atoms' distances, Å": {"Ta": [2.19, 2.19, 2.26, 2.26, 2.26, 2.26]}, "guest's Bader charge, e": 0.55, "guest's Bader volume, Å³": 4.5, "guest's moment, μB": 0.0, "relaxation volume, Å³": 6.3, "atoms around the guest (x y z from it, Å)": "Ta 0.00 0.00 -2.19; Ta 0.00 0.00 2.19; Ta 2.26 0.00 0.00; Ta 0.00 -2.26 0.00; Ta 0.00 2.26 0.00; Ta -2.26 0.00 0.00; N 0.00 2.20 -2.15; N -2.20 0.00 -2.15; N 2.20 0.00 -2.15; N 0.00 -2.20 -2.15; N 2.20 0.00 2.15; N 0.00 2.20 2.15; N -2.20 0.00 2.15; N 0.00 -2.20 2.15; N 2.19 -2.19 0.00; N 2.19 2.19 0.00; N -2.19 -2.19 0.00; N -2.19 2.19 0.00"}, "the highest saddle, in r²SCAN": {"on a hop in which": "the guest moves 3.04 Å", "guest's nearest atoms' distances, Å": {"Ta": [2.04, 2.04, 2.42, 2.49, 2.51, 2.53]}, "guest's Bader charge, e": 0.75, "guest's Bader volume, Å³": 4.3, "guest's moment, μB": 0.0, "relaxation volume, Å³": 10.5, "atoms around the guest (x y z from it, Å)": "Ta -0.01 -1.49 1.40; Ta 0.00 1.51 -1.37; Ta -1.96 -1.02 -0.99; Ta 2.01 1.05 1.03; Ta 2.04 -1.02 -1.04; Ta -2.05 1.05 1.05; N 2.20 -1.14 1.24; N 2.24 1.21 -1.09; N -2.27 1.19 -1.07; N -2.24 -1.14 1.25; Ta 0.04 -1.05 -3.02; Ta -0.01 -3.16 -0.93; Ta -0.02 1.09 3.14"}, "path": {"about": "Energies here are r²SCAN's with the quicker settings, over form A, which is the lowest with the final ones. These hops can be repeated without end, and each round advances the guest by 4.38 Å along [0 1 0] on average.", "forms": {"A": {"energy, eV": 0.0, "form": "The guest lies off the sites, 1.99 Å from the nearest."}, "B": {"energy, eV": 0.9, "form": "The guest lies off the sites, 1.98 Å from the nearest. Empty or shared site: N (3.1 Å from the guest). An atom of N (5.3 Å from the guest) lies off the sites, 2.12 Å from an atom of Ta."}, "C": {"energy, eV": 1.52, "form": "The guest is on a site of N, 0.05 Å from its centre. An atom of N (3.1 Å from the guest) lies off the sites, 2.13 Å from an atom of Ta."}}, "hops": [{"from": "A", "to": "B", "in which": "an atom of N moves 3.09 Å", "top, eV": 3.86}, {"from": "B", "to": "C", "in which": "the guest moves 3.04 Å", "top, eV": 4.35}, {"from": "C", "to": "B", "in which": "the guest moves 3.04 Å", "top, eV": 4.35}, {"from": "B", "to": "A", "in which": "an atom of N moves 3.09 Å", "top, eV": 3.86}]}, "notes_on_the_results": {"doubts": ["In r²SCAN this ideal crystal would gain by forming vacancies at any chemical potentials, so a real one probably differs from it, and nothing is given for an equilibrium."]}, "run_times": ["r²SCAN relaxation of the perfect supercell, in our DFT code (112 atoms): 73 s on 16 vCPUs (AMD EPYC).", "r²SCAN single points at the full cutoff, on the fine mesh with a search for lower electronic states, and on the coarse mesh, in our DFT code (112 atoms): 1,028 s on 16 vCPUs (AMD EPYC).", "single points in PBEsol, RPBE, optB86b-vdW, in our DFT code (112 atoms): 108 s on 8 vCPUs (AMD EPYC).", "relaxations of a reference crystal or molecule in each functional, in our DFT code, 8 runs (1 to 7 atoms): 5 to 128 s each on 8 vCPUs (AMD EPYC).", "a search for forms and paths with the learned potential PET-MAD-S 1.6, which only proposes structures, 2 runs (113 atoms): 2,274 to 4,594 s each on 8 vCPUs (AMD EPYC, Intel Xeon).", "a stretch of the search for the lowest path, which is many r²SCAN relaxations and elastic bands, in our DFT code, 3 runs (113 atoms): 282 to 396 s each on one H100.", "a search for forms and paths with the learned potential PET-OMat-S 1.0, which only proposes structures (113 atoms): 1,916 s on 8 vCPUs (AMD EPYC).", "r²SCAN single points at the full cutoff, on the fine mesh with a search for lower electronic states, and on the coarse mesh, in our DFT code, 3 runs (113 atoms): 45 to 50 s each on one H100.", "single points in PBEsol, RPBE, optB86b-vdW, in our DFT code (113 atoms): 19 s on one H100."]}